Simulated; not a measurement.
{"formula": "Ba4TbPd3O12", "space_group": "C2/m", "property": "magnetic ground state among collinear orders", "method": {"name": "r²SCAN", "program": "our DFT code", "known_error": "On oxides and halides that come out as metals without a U in our tests, it told rightly whether a magnet has a net moment or is an antiferromagnet in 25 of 44, and gave moments to 32 of 38 that have no magnetic order. Its competing phases and elements may have used any of our builds. Put on one zero, their energies agreed within 0.13 meV per atom in nine of ten, but about one magnetic run in fifty ended in another state."}, "notes": ["The moments are spins alone, and a site's is that within a sphere whose radius is about 0.4 of its atom's shortest bond.", "A label such as Pd1 counts that element's sites, in the structure's order.", "Tb is calculated as trivalent, with its 4f electrons held in the core, so their moment and levels are left out. Its PAW file is pslibrary's, regenerated with an added f projector that was set by agreement with VASP.", "Without a U, r²SCAN can turn an insulating oxide or halide with moments into a metal.", "r²SCAN can give a metal moments that are too large, or that the real one lacks, and can choose the wrong order."], "caution": "Some of these results are doubtful; see the notes after them.", "values": {"magnetic_order_without_4f_moments": "ferromagnetic", "kind_of_order_is_decided_in_this_method": true, "net_moment_without_4f_moments_μB_per_formula_unit": 0.99, "magnetisation_without_4f_moments_T": 0.039, "site_moments_without_4f_moments_μB": {"Pd1": 0.06, "Pd2": 0.13, "O1": 0.08, "O2": 0.03, "O3": 0.06, "O4": 0.03}, "spin_polarisation_at_fermi_level_percent_without_4f_moments": -76, "whole_band_gap_of_the_insulating_spin_eV": 2.19, "list_of_orders": [{"order": "parallel spins", "energy_meV_per_magnetic_atom": 0}, {"order": "no moments", "energy_meV_per_magnetic_atom": 9.9}]}, "structure": {"cell": {"a": 10.161, "b": 5.852, "c": 10.802, "beta": 112.35}, "sites": [["Ba", "4i", 0.1299, 0, 0.3793], ["Ba", "4i", 0.2769, 0, 0.8601], ["Tb", "2a", 0, 0, 0], ["Pd", "2d", 0, 0.5, 0.5], ["Pd", "4i", 0.4284, 0, 0.2362], ["O", "4i", 0.2348, 0, 0.1013], ["O", "4i", 0.3785, 0, 0.6088], ["O", "8j", 0.0141, 0.259, 0.8574], ["O", "8j", 0.1147, 0.2749, 0.6401]], "relaxed_in": "r²SCAN", "starting_structure": "a guess, made by putting other elements into another crystal's structure, and relaxing or resizing it with learned potentials"}, "ground_state": {"method": "r²SCAN", "program": "our DFT code", "energy_above_hull_meV_per_atom": 3}, "notes_on_the_results": {"notes": ["By their coarse meshes of k-points, the list's energies can be several meV off.", "The polarisation is averaged over about 0.1 eV, and is negative since it favours the minority spin.", "This is the lowest state found from seven collinear starts. The list's distances and energies, per magnetic atom, are from rougher runs with fewer k-points, on the structure relaxed from parallel spins. With the full k-points, and relaxed only where that promised a gain, the best other state lies 10.0 meV per magnetic atom higher. The atoms that count as magnetic here are 2/3 of the Pd.", "The ground state's Fermi level lies about 0.2 eV below a gap of about 2.0 eV, with 1 hole between them for every 20 atoms. A functional without exact exchange, or a high symmetry, can spread out a carrier that the real crystal traps. It is a half-metal, with its gap in the majority spin. The polarisation's average reaches an edge of that gap, so the polarisation isn't a half-metal's 100% in the other spin, and the crystal may only be near one."]}}